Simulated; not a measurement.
{"material": "C2/m CoGe(100) on I23 Bi₁₂GeO₂₀(110)", "family": "metals on semiconductors and insulators", "design": {"substrate": "Bi12GeO20", "film": "CoGe", "fit": 1}, "method": "One abrupt interface between two stoichiometric slabs in vacuum, at 0 K, with the film strained to the substrate. Indices are on the axes of each space group's standard setting. Each crystal was relaxed beforehand in r²SCAN+rVV10 in VASP. The learned potential PET-MAD ranked its faces and endings, and with D3 chose the arrangement, and but for magnetic metals and some other magnets set the film's thinning and inner displacements and each slab's far face, which DFT holds as they are. r²SCAN+rVV10 in our DFT code (PAW, 480 eV, dipole correction) relaxed up to 6 Å on each side of the interface, and the same atoms of each slab alone, for up to three pairs of endings. The values are those of the pair with the highest work of separation less the cost of its two cuts, which is the potential's less what the bare slabs gain in DFT. Band edges are those of the unstrained bulk crystals in HSE06, plus any spin–orbit shift, lined up by the atoms' potentials in each slab's middle, and followed to the interface along any field there. The spin–orbit shifts of Bi₁₂GeO₂₀ are HSE06's own, on that build. They're how far the whole zone's edges move, against the mean potential, when the coupling is turned on.", "check_against_measurements": {"summary": "The barriers were compared with published measurements on 249 pairs, whatever face was measured and with a pair's two barriers related by its measured gap, and were 0.45 eV off for electrons and 0.53 for holes (root mean square), with the largest misses on wide gaps. Their differences between two substrates under one metal beat predicting none, though for electrons only narrowly without the gaps of over 5 eV, but those between two metals on one substrate didn't: they were 0.44 eV off against 0.38, though 70% of those measured at 0.2 eV or more had the right sign. The works were compared with those of 62 pairs, mostly from liquid drops on ceramics or glass and then raised by 28% (the median by which the solid metals' calculated surface energies exceed their liquids' measured surface tensions), and were 0.76 J/m² too high on average, most of all on nitrides, SiC and diamond, and their differences were worse than predicting none (1.04 against 0.54 J/m²). The dipole is unchecked. Where two metals' barriers were calculated to differ by 0.65 eV or more, the measured difference was typically a third of that, so a ranking of metals is the calculation's, and may not hold in real contacts. The 25 electron barriers that were calculated at 0.6 eV or less, with 1.5 eV or more for holes, were 0.5 eV too low on average. About a fifth of the library was added after this comparison: most of its magnets, ordered alloys and semimetals, every crystal of over 24 atoms, and those with Pr, Nd or a noble gas. Eleven electron barriers with those metals, seven of them Cr's, were then 0.77 eV off, or 0.43 without Cr on BN, which was 2.2 eV too low. Three more were stopped unfinished.", "properties": {"electron barrier": {"bar": "missed, with an error in a change of substrate of 0.63 eV, against a bar of 0.40 and 1.31 for predicting no change", "least_change_taken_as_resolved": "0.65 eV"}, "hole barrier": {"bar": "missed, with an error in a change of substrate of 0.80 eV, against a bar of 0.40 and 1.71 for predicting no change", "least_change_taken_as_resolved": "0.8 eV"}}, "failed": {"a barrier's change between two metals on one substrate": "an error of 0.44 eV, against a bar of 0.40 and 0.38 for predicting no change", "work of separation": "an error in a change of 1.04 J/m², against a bar of 0.45 and 0.54 for predicting no change"}}, "known_limit": "Against measurements of liquid metals on crystals with a gap, this method's works of separation did worse than predicting no change. They are those of ideal, clean faces, and can be many times the measured ones, above all on diamond, SiC and nitrides.", "warnings": ["Only those faces of Bi₁₂GeO₂₀ that have small cells were tried, so it may have one of lower energy.", "Nothing tests how far the two crystals would react in time, or whether this interface could be grown. Other faces, endings or oxygen contents can give very different values."], "caution": "Some of these results are doubtful; see the notes after them.", "substrate": {"formula": "Bi12GeO20", "space_group": "I23", "lattice_lengths_A": [10.113, 10.113, 10.113], "face": "(110)", "cells_in_the_ending": 1, "outer_planes_before_relaxing": "Bi, O₄ at 0.9 Å, Bi₂ at 1.3 Å, O₂ at 1.8 Å (the cut goes through a plane of Bi₂, and leaves it partly filled, with Bi)", "on_the_relaxed_bare_face": "each element's outermost atom lies at a depth of 0.0 Å for Bi, 0.3 Å for O and 3.3 Å for Ge", "hse06_gap_eV": 3.22, "r2scan_rvv10_gap_without_spin_orbit_coupling_eV": 2.82, "spin_orbit_coupling_included": true, "bare_ionisation_energy_eV": 6.24, "bare_electron_affinity_eV": 3.02}, "film": {"formula": "CoGe", "space_group": "C2/m", "lattice_lengths_A": [11.555, 3.704, 4.861], "face": "(100)", "cells_in_the_ending": 1, "outer_planes_before_relaxing": "Ge, Co₂ at 0.8 Å, Ge at 1.6 Å, CoGe at 3.0 Å", "on_the_relaxed_bare_face": "each element's outermost atom lies at a depth of 0.0 Å for Ge and 0.7 Å for Co", "note": "The lattice lengths are the unstrained crystal's, and the bare levels the strained film's.", "bare_work_function_eV": 4.64}, "fit": "4 cells of CoGe(100) on 1 of Bi₁₂GeO₂₀(110), with [021] along [1-1-1], in 72.3 Å² and 195 atoms; the film is strained by +4.0% and −3.5% in the plane and +0.2% along its normal", "values": {"electron_barrier_eV": 0.85, "hole_barrier_eV": 2.37, "work_of_separation_J_per_m2": 1.16, "shortest_distance_across_A": 1.87, "interface_dipole_eV": 0.77}, "standard_errors": {"electron_barrier_eV": 0.06, "hole_barrier_eV": 0.06, "interface_dipole_eV": 0.01}, "definitions": {"electron_barrier_eV": "The substrate's conduction edge less the Fermi level.", "hole_barrier_eV": "The Fermi level less the substrate's valence edge.", "work_of_separation_J_per_m2": "The energy to part the interface into two relaxed slabs, with the film still strained.", "shortest_distance_across_A": "The shortest distance between an atom of the substrate and one of the film.", "interface_dipole_eV": "How far joining raises the film's levels against the substrate's, from where a common vacuum level puts them.", "standard_errors": "Rough allowances for tied endings, a field in a slab, charge in r²SCAN's bands or a semimetal's gap on the k-mesh. They aren't statistical, and leave out the method's own error."}, "search": ["the learned potential PET-MAD, with D3's dispersion, relaxed 32 placings of 2 pairs of endings, and has a work of separation of 1.16 J/m² for this one", "Bi₁₂GeO₂₀ ends, before relaxing and in one cell of its face, in Bi, O₄ at 0.9 Å, Bi₂ at 1.3 Å, O₂ at 1.8 Å (the cut goes through a plane of Bi₂, and leaves it partly filled, with Bi)", "CoGe ends, before relaxing and in one cell of its face, in Ge, Co₂ at 0.8 Å, Ge at 1.6 Å, CoGe at 3.0 Å"], "other_endings": ["in the same DFT with CoGe ending in CoGe, CoGe at 1.4 Å, Ge at 2.8 Å, which ranks 0.01 J/m² behind: electron barrier 0.97 eV, hole barrier 2.25 eV, dipole +0.74 eV and work of separation 1.17 J/m², with a bare work function of 4.73 eV for CoGe and Co–O nearest across (its joined cell's furthest atom, of Co, moved 1.99 Å; less sure, for a rearranged joined cell and the start of a reaction or of mixing)", "another pair of endings ties with the first, in this ranking or in the potential's alone, so its values could have come first"], "bonding": "shortest distance across 1.87 Å (Ge–O, the film's atom first); contacts within 1.17 times their covalent radii and 0.7 Å of both atoms' shortest: Ge–O 4.1 per nm² at 1.87–1.89 Å, Co–Bi 4.1 per nm² at 2.58–3.02 Å, Ge–Bi 1.4 per nm² at 3.02 Å", "structure": {"cell_A": [[8.758, 0.0, 0.0], [-2.919, 8.257, 0.0], [0.0, 0.0, 51.2]], "symbols": "Bi O O O O Bi Bi O O O Bi Bi Bi O Ge O O O O O Bi Bi Bi O O O Bi Bi O O O O Bi Bi O O O O Bi Bi O O O Bi Bi Bi O Ge O O O O O Bi Bi Bi O O O Bi Bi O O O O Bi Bi O O O O Bi Bi O O O Bi Bi Bi O Ge O O O O O Bi Bi Bi O O O Bi Bi O O O O Bi Ge Co Co Ge Ge Co Co Ge Ge Co Co Ge Ge Co Co Ge Ge Co Co Ge Ge Co Co Ge Ge Co Co Ge Ge Co Co Ge Ge Co Co Ge Ge Co Co Ge Ge Co Co Ge Ge Co Co Ge Ge Co Co Ge Ge Co Co Ge Ge Co Co Ge Ge Co Co Ge Ge Co Co Ge Ge Co Co Ge Ge Co Co Ge Ge Co Co Ge Ge Co Co Ge Ge Co Co Ge Ge Co Co Ge Ge Co Co Ge", "substrate_atoms": 99, "positions_from_the_learned_potential_A": [[3.99, 3.89, 6.6], [4.58, 6.09, 6.91], [2.21, 4.74, 7.21], [-1.0, 3.81, 7.3], [2.11, 8.01, 7.44], [6.62, 5.68, 7.74], [2.96, 0.21, 7.8], [3.49, 2.21, 7.95], [5.25, 4.15, 8.39], [0.71, 0.89, 8.56], [2.96, 6.45, 8.43], [0.62, 3.51, 8.55], [6.08, 2.1, 8.91], [0.5, 5.67, 9.07], [0.04, 0.05, 9.93], [7.04, 0.07, 9.96], [6.38, 6.57, 9.83], [3.36, 0.03, 9.9], [7.62, 3.2, 10.0], [5.09, 2.38, 10.78], [0.08, 6.32, 11.0], [2.97, 1.86, 11.08], [4.88, 4.93, 11.32], [0.63, 0.74, 11.44], [2.17, 6.31, 11.6], [0.75, 4.04, 11.83], [-0.93, 2.83, 12.13], [3.04, 8.07, 12.34], [6.61, 4.65, 12.48], [3.51, 0.58, 12.66], [3.69, 3.74, 12.71], [4.7, 6.64, 12.75], [-2.16, 7.54, 13.49], [1.99, 4.6, 13.56], [1.78, 2.51, 14.3], [8.13, 0.59, 14.34], [2.29, 7.63, 14.39], [-0.74, 3.65, 14.56], [3.67, 1.43, 14.71], [5.9, 4.19, 14.92], [6.43, 6.19, 15.24], [2.29, 0.03, 15.42], [3.51, 4.96, 15.65], [0.12, 2.15, 15.74], [3.67, 7.55, 15.95], [0.12, 6.29, 16.07], [6.43, 1.49, 16.25], [2.92, 4.13, 17.1], [1.15, 4.13, 17.1], [3.51, 2.46, 17.1], [6.35, 4.13, 17.1], [1.78, 7.36, 17.1], [-0.74, 6.56, 17.95], [5.9, 2.21, 18.13], [5.89, 5.98, 18.24], [1.99, 0.83, 18.46], [3.51, 4.96, 18.55], [-0.74, 2.17, 18.78], [3.69, 8.13, 18.95], [1.99, 6.96, 19.28], [0.12, 3.94, 19.49], [3.69, 0.52, 19.63], [6.43, 4.71, 19.81], [-2.15, 7.86, 19.86], [1.78, 2.51, 19.9], [3.67, 3.41, 20.64], [7.83, 0.47, 20.71], [4.7, 6.64, 21.45], [2.29, 4.72, 21.49], [-0.63, 3.5, 21.54], [2.18, 7.78, 21.71], [6.59, 5.55, 21.86], [2.98, 0.06, 22.07], [3.53, 2.06, 22.4], [5.22, 4.18, 22.64], [0.58, 0.83, 22.74], [3.03, 6.25, 22.87], [0.74, 3.44, 23.12], [5.92, 2.2, 23.22], [0.56, 5.65, 23.37], [0.1, 0.02, 24.22], [4.16, 8.22, 24.32], [-2.19, 6.63, 24.24], [3.39, 0.04, 24.3], [7.61, 3.2, 24.29], [5.13, 2.35, 25.17], [-0.03, 6.41, 25.24], [3.04, 1.79, 25.69], [5.12, 4.87, 25.79], [0.7, 0.93, 25.59], [2.25, 6.34, 25.8], [0.85, 3.96, 25.94], [-0.68, 2.59, 26.41], [3.17, 8.16, 26.42], [6.79, 4.44, 27.04], [3.79, 0.29, 27.04], [3.7, 3.84, 27.04], [4.74, 6.69, 27.05], [1.96, 4.91, 27.6], [-1.36, 4.95, 44.6], [0.05, 6.93, 44.35], [-0.5, 3.07, 43.38], [0.97, 5.13, 43.17], [6.77, 4.06, 41.89], [0.21, 4.07, 41.09], [1.67, 6.13, 41.1], [-0.5, 6.15, 40.31], [-0.52, 3.03, 39.02], [0.94, 5.09, 38.84], [0.38, 7.4, 37.65], [-1.08, 5.34, 37.47], [1.82, 6.34, 36.19], [6.94, 4.29, 35.39], [-0.36, 6.36, 35.4], [0.38, 4.31, 34.6], [0.4, 7.37, 33.37], [-1.12, 5.26, 33.11], [1.19, 5.62, 32.03], [-0.28, 3.4, 31.79], [-0.09, 6.64, 30.37], [2.2, 6.37, 29.73], [0.34, 4.47, 29.8], [6.89, 4.41, 28.93], [1.56, 2.88, 44.6], [2.97, 4.87, 44.35], [2.42, 1.01, 43.38], [3.88, 3.07, 43.17], [0.93, 1.99, 41.89], [3.13, 2.0, 41.09], [4.59, 4.07, 41.1], [2.41, 4.09, 40.31], [2.4, 0.97, 39.02], [3.86, 3.03, 38.84], [3.3, 5.34, 37.65], [1.84, 3.28, 37.47], [4.74, 4.28, 36.19], [1.1, 2.23, 35.39], [2.56, 4.29, 35.4], [3.3, 2.24, 34.6], [3.23, 5.32, 33.34], [1.79, 3.26, 33.09], [4.23, 3.34, 32.12], [2.69, 1.32, 31.89], [2.52, 4.23, 30.76], [4.67, 4.57, 29.9], [3.41, 2.28, 29.9], [1.27, 2.38, 29.0], [4.48, 7.01, 44.6], [0.05, 0.74, 44.35], [5.34, 5.13, 43.38], [-1.95, 7.2, 43.17], [3.85, 6.12, 41.89], [6.05, 6.13, 41.09], [-1.25, 8.2, 41.1], [5.33, 8.21, 40.31], [5.32, 5.09, 39.02], [-1.98, 7.16, 38.84], [0.38, 1.21, 37.65], [4.76, 7.4, 37.47], [1.82, 0.15, 36.19], [4.02, 6.36, 35.39], [8.4, 0.16, 35.4], [6.22, 6.37, 34.6], [0.32, 1.18, 33.32], [4.72, 7.37, 33.1], [-1.62, 7.57, 32.14], [5.52, 5.41, 31.92], [8.41, 0.18, 30.58], [1.86, 0.38, 29.93], [6.43, 6.36, 30.06], [4.45, 6.65, 28.91], [4.48, 0.82, 44.6], [5.89, 2.8, 44.35], [2.42, 7.2, 43.38], [6.8, 1.01, 43.17], [0.93, 8.18, 41.89], [3.13, 8.2, 41.09], [7.51, 2.01, 41.1], [5.33, 2.02, 40.31], [2.4, 7.16, 39.02], [6.78, 0.97, 38.84], [6.22, 3.28, 37.65], [4.76, 1.21, 37.47], [7.66, 2.22, 36.19], [4.02, 0.16, 35.39], [5.48, 2.23, 35.4], [6.22, 0.18, 34.6], [6.23, 3.21, 33.36], [4.73, 1.12, 33.15], [6.99, 1.43, 31.97], [2.69, 7.59, 31.75], [5.64, 2.5, 30.28], [7.88, 2.32, 29.73], [6.23, 0.34, 29.67], [4.01, 0.25, 28.91]], "relaxed_positions_A": [[3.99, 3.89, 6.6], [4.58, 6.09, 6.91], [2.21, 4.74, 7.21], [-1.0, 3.81, 7.3], [2.11, 8.01, 7.44], [6.62, 5.68, 7.74], [2.96, 0.21, 7.8], [3.49, 2.21, 7.95], [5.25, 4.15, 8.39], [0.71, 0.89, 8.56], [2.96, 6.45, 8.43], [0.62, 3.51, 8.55], [6.08, 2.1, 8.91], [0.5, 5.67, 9.07], [0.04, 0.05, 9.93], [7.04, 0.07, 9.96], [6.38, 6.57, 9.83], [3.36, 0.03, 9.9], [7.62, 3.2, 10.0], [5.09, 2.38, 10.78], [0.08, 6.32, 11.0], [2.97, 1.86, 11.08], [4.88, 4.93, 11.32], [0.63, 0.74, 11.44], [2.17, 6.31, 11.6], [0.75, 4.04, 11.83], [-0.93, 2.83, 12.13], [3.04, 8.07, 12.34], [6.61, 4.65, 12.48], [3.51, 0.58, 12.66], [3.69, 3.74, 12.71], [4.7, 6.64, 12.75], [-2.16, 7.54, 13.49], [1.99, 4.6, 13.56], [1.78, 2.51, 14.3], [8.13, 0.59, 14.34], [2.29, 7.63, 14.39], [-0.74, 3.65, 14.56], [3.67, 1.43, 14.71], [5.9, 4.19, 14.92], [6.43, 6.19, 15.24], [2.29, 0.03, 15.42], [3.51, 4.96, 15.65], [0.12, 2.15, 15.74], [3.67, 7.55, 15.95], [0.12, 6.29, 16.07], [6.43, 1.49, 16.25], [2.92, 4.13, 17.1], [1.15, 4.13, 17.1], [3.51, 2.46, 17.1], [6.35, 4.13, 17.1], [1.78, 7.36, 17.1], [-0.74, 6.56, 17.95], [5.9, 2.21, 18.13], [5.89, 5.98, 18.24], [1.99, 0.83, 18.46], [3.51, 4.96, 18.55], [-0.74, 2.17, 18.78], [3.69, 8.13, 18.95], [1.99, 6.96, 19.28], [0.12, 3.94, 19.49], [3.69, 0.52, 19.63], [6.43, 4.71, 19.81], [-2.15, 7.86, 19.86], [1.78, 2.51, 19.9], [3.67, 3.41, 20.64], [7.83, 0.47, 20.71], [4.7, 6.64, 21.45], [2.29, 4.72, 21.49], [-0.63, 3.5, 21.54], [2.18, 7.78, 21.71], [6.59, 5.55, 21.86], [2.98, 0.06, 22.07], [3.52, 2.05, 22.38], [5.2, 4.17, 22.59], [0.6, 0.82, 22.7], [3.04, 6.27, 22.88], [0.74, 3.46, 23.13], [5.93, 2.2, 23.22], [0.56, 5.65, 23.39], [0.08, 0.02, 24.18], [4.15, 8.24, 24.23], [-2.21, 6.63, 24.21], [3.37, 0.04, 24.28], [7.58, 3.25, 24.24], [5.11, 2.38, 25.15], [-0.04, 6.42, 25.25], [3.02, 1.8, 25.65], [5.1, 4.89, 25.78], [0.69, 0.95, 25.54], [2.21, 6.35, 25.85], [0.84, 3.93, 25.93], [-0.72, 2.59, 26.37], [3.13, 8.19, 26.49], [6.79, 4.48, 27.01], [3.74, 0.29, 27.02], [3.7, 3.83, 27.02], [4.73, 6.68, 27.03], [1.96, 4.91, 27.6], [-1.41, 4.87, 44.59], [-0.0, 6.85, 44.34], [-0.55, 2.99, 43.37], [0.91, 5.05, 43.16], [6.72, 3.98, 41.88], [0.16, 3.99, 41.08], [1.62, 6.05, 41.09], [-0.56, 6.07, 40.3], [-0.57, 2.95, 39.02], [0.89, 5.01, 38.83], [0.33, 7.33, 37.65], [-1.13, 5.26, 37.46], [1.77, 6.27, 36.18], [6.89, 4.21, 35.39], [-0.41, 6.28, 35.39], [0.33, 4.23, 34.59], [0.37, 7.29, 33.34], [-1.16, 5.22, 33.12], [1.14, 5.56, 31.96], [-0.28, 3.42, 31.72], [-0.12, 6.57, 30.29], [2.17, 6.39, 29.69], [0.44, 4.43, 29.68], [6.94, 4.43, 28.9], [1.51, 2.8, 44.59], [2.92, 4.79, 44.34], [2.37, 0.93, 43.37], [3.83, 2.99, 43.16], [0.88, 1.91, 41.88], [3.08, 1.92, 41.08], [4.54, 3.99, 41.09], [2.36, 4.01, 40.3], [2.35, 0.89, 39.02], [3.81, 2.95, 38.83], [3.25, 5.26, 37.65], [1.79, 3.2, 37.46], [4.69, 4.2, 36.18], [1.05, 2.15, 35.39], [2.51, 4.21, 35.39], [3.25, 2.16, 34.59], [3.17, 5.27, 33.32], [1.77, 3.2, 33.09], [4.24, 3.28, 32.02], [2.66, 1.29, 31.86], [2.56, 4.25, 30.73], [4.71, 4.58, 29.86], [3.37, 2.26, 29.86], [1.25, 2.32, 28.98], [4.43, 6.93, 44.59], [-0.0, 0.66, 44.34], [5.29, 5.05, 43.37], [-2.01, 7.12, 43.16], [3.8, 6.04, 41.88], [6.0, 6.05, 41.08], [-1.3, 8.12, 41.09], [5.28, 8.14, 40.3], [5.27, 5.01, 39.02], [-2.03, 7.08, 38.83], [0.33, 1.13, 37.65], [4.71, 7.32, 37.46], [1.77, 0.07, 36.18], [3.97, 6.28, 35.39], [8.35, 0.09, 35.39], [6.16, 6.29, 34.59], [0.26, 1.15, 33.28], [4.71, 7.36, 33.07], [-1.64, 7.54, 32.07], [5.5, 5.37, 31.92], [8.4, 0.23, 30.48], [1.88, 0.33, 29.87], [6.38, 6.37, 30.03], [4.4, 6.65, 28.87], [4.43, 0.74, 44.59], [5.83, 2.73, 44.34], [2.37, 7.12, 43.37], [6.75, 0.93, 43.16], [0.88, 8.1, 41.88], [3.08, 8.12, 41.08], [7.46, 1.93, 41.09], [5.28, 1.94, 40.3], [2.35, 7.08, 39.02], [6.73, 0.89, 38.83], [6.17, 3.2, 37.65], [4.71, 1.13, 37.46], [7.61, 2.14, 36.18], [3.97, 0.08, 35.39], [5.43, 2.15, 35.39], [6.16, 0.1, 34.59], [6.2, 3.14, 33.34], [4.69, 1.06, 33.14], [6.94, 1.44, 31.86], [2.7, 7.61, 31.67], [5.62, 2.48, 30.12], [7.86, 2.36, 29.62], [6.24, 0.35, 29.47], [4.01, 0.22, 28.89]], "largest_force_eV_per_A": 0.078}, "notes_on_the_results": {"warnings": ["Bi₁₂GeO₂₀'s bare levels, and so the dipole, are those of its partly filled plane, and may be far from a real surface's. So may the line-up, where the crystals hardly bond.", "The comparison with measurements had no search of the whole zone, and took every spin–orbit shift from r²SCAN, so it doesn't test how the edges of Bi₁₂GeO₂₀ are found here."]}, "run_times": ["structure search with the learned potential PET-MAD and D3 (195 atoms): 723 s on 16 vCPUs (AMD EPYC).", "r²SCAN+rVV10 potentials and edges of a bulk crystal in our DFT code (33 atoms): 10 s on 16 vCPUs (AMD EPYC).", "HSE06 band edges of a bulk crystal in our DFT code (33 atoms): 19 s on 60 vCPUs (AMD EPYC).", "r²SCAN+rVV10 relaxation of a slab in our DFT code, 5 runs (96 to 195 atoms): 82 to 1,324 s each on 16 vCPUs (AMD EPYC).", "r²SCAN+rVV10 single point of a slab in our DFT code, 2 runs (195 atoms): 322 to 372 s each on 60 vCPUs (AMD EPYC).", "r²SCAN+rVV10 single point of a slab in our DFT code, 3 runs (96 to 99 atoms): 132 to 223 s each on 16 vCPUs (AMD EPYC).", "HSE06 band edges of Bi₁₂GeO₂₀, at listed points and over the zone, in our DFT code (33 atoms): 41 s on 16 vCPUs (AMD EPYC).", "HSE06 band edges of Bi₁₂GeO₂₀ over the zone, without and with spin–orbit coupling, each started from r²SCAN, in our DFT code (33 atoms): 782 s on 16 vCPUs (Intel Xeon)."]}